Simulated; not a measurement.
{"formula": "MnTeI", "space_group": "Pmmn", "property": "orbital make-up of the electronic states", "method": {"name": "r²SCAN+rVV10, with Löwdin's projections of the states", "program": "our DFT code", "known_error": "In our tests on 61 crystals, our DFT code and VASP agreed within 0.05 eV on a centre and 1 point on a share nine times in ten, but another choice of orbitals often changes a share by 10 to 60% of itself, and typically moves a centre by 0.1 eV, or by 0.3 for an early metal's d and 0.7 for a metal's p."}, "notes": ["Our DFT code projects the states on free atoms' orbitals, made orthogonal by Löwdin's method, and our own script averages over energy, so counts and shares are approximate.", "A shell's centre is the mean energy of the middle 80% of its filled states, over all its element's atoms, and its marks are the means around their 10% and 90% points. Its count includes its share of the bonds, so a formally empty shell has one too.", "Energies are from the Fermi level, and states are counted down to −12 eV, or −17 for Te 5s, Te 5p and I 5p. A shell may have gaps between its marks, so its centre is a mean and needn't be a level. Weight in a distant band can pull a mark far out, and the centre too.", "Densities of states are of both spins, and are converged to about 5%, except beside narrow peaks and in dips. Those at the Fermi level are averaged over about 0.1 eV, so beside a steep edge they take in its tail.", "The rest of the states lies in shells that aren't named, such as most elements' outer s, or in no orbital, as between the atoms. Most metals' empty p shells aren't projected on, so their neighbours' counts and shares take in part of that weight.", "These states are calculated without spin–orbit coupling, which would split I 5p and Te 5p.", "The remaining notes are on the crystal's structure and ground state.", "Without a U, r²SCAN+rVV10 can turn an insulating oxide or halide with moments into a metal.", "r²SCAN+rVV10 can give a metal moments that are too large, or that the real one lacks, and can choose the wrong order.", "r²SCAN's large moments on Mn made several metals' volumes over 5% too large in our tests."], "caution": "The crystal's structure or ground state is in some doubt; see the notes after the results.", "values": {"filled_shells": {"Mn 3d": {"electrons_per_atom": 5.4, "centre_eV": -3.65, "lower_mark_eV": -4.6, "upper_mark_eV": -2.0}, "Te 5s": {"electrons_per_atom": 1.9, "centre_eV": -11.25, "lower_mark_eV": -11.9, "upper_mark_eV": -8.6}, "Te 5p": {"electrons_per_atom": 4.6, "centre_eV": -2.82, "lower_mark_eV": -4.9, "upper_mark_eV": -0.7}, "I 5p": {"electrons_per_atom": 5.4, "centre_eV": -2.86, "lower_mark_eV": -4.7, "upper_mark_eV": -1.2}}, "states_at_the_fermi_level_per_eV_per_atom": 0.5, "mean_states_per_eV_per_atom_in_ranges_from_the_fermi_level": {"−1.5 to 0 eV": 0.45, "−0.3 to 0 eV": 0.5, "0 to 0.3 eV": 0.43, "0 to 1.5 eV": 0.4}, "shares_at_the_fermi_level_percent": {"Te 5p": 55, "I 5p": 23, "Mn 3d": 19, "Te 5s": 1, "the rest": 3}, "states_at_the_fermi_level_per_eV_per_atom_of_its_element": {"Mn 3d": 0.28, "Te 5s": 0.008, "Te 5p": 0.82, "I 5p": 0.35}}, "structure": {"origin_choice": 2, "cell": {"a": 3.9, "b": 5.719, "c": 8.055}, "sites": [["Mn", "2a", 0.25, 0.25, 0.1355], ["Te", "2b", 0.25, 0.75, 0.1071], ["I", "2b", 0.25, 0.75, 0.6245]], "relaxed_in": "r²SCAN+rVV10", "starting_structure": "a guess, made by putting other elements into a structure that a learned potential had relaxed, and scaling its cell"}, "ground_state": {"method": "r²SCAN+rVV10", "program": "our DFT code", "energy_above_hull_meV_per_atom": 88, "magnetic_order": "ferromagnetic"}, "notes_on_the_results": {"notes": ["Within 1.5 eV of the Fermi level the density of states, per eV and atom and averaged over about 0.1 eV, is highest (0.89) at the lower end of that range. Within 1.5 eV of the Fermi level it is lowest (0.16) at +0.95 eV.", "The remaining notes are on the crystal's structure and ground state.", "The crystal's relaxation moved far from the starting structure."]}, "run_times": {"this_property": ["Our DFT code, r²SCAN+rVV10 single point with density of states (6 atoms, 270 k-points, 1,632-point k-mesh for the density of states, spin-polarised): 27 s on 16 vCPUs (AMD EPYC)."]}}